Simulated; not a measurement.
{"formula": "CaPd5Au2", "space_group": "I4/mmm", "property": "plasma frequency and Fermi velocity", "method": {"name": "r²SCAN", "program": "The DFT code and BoltzTraP2 26.3.1", "known_error": "In our tests on 28 metals, its plasma frequencies missed the measured ones by 13% in the median and were mostly too high, most of all in the magnets Fe and FeSn, at 1.7 and 2.6 times the measured."}, "notes": ["BoltzTraP2 interpolated the bands from 936 irreducible k-points. The sums over the Fermi surface are at 300 K, without spin–orbit coupling. The plasma frequency is Drude's, unscreened. All electrons are taken to have one mean free path λ, which isn't calculated. Correlations that make electrons heavier are left out."], "values": {"plasma_frequency_eV": 4.39, "rms_fermi_velocity_1e5_m_per_s": 4.73, "resistivity_times_mean_free_path_1e-16_ohm_m2": 14.4, "lowest_plasma_frequency_eV": 4.37, "highest_plasma_frequency_eV": 4.42, "resistivity_times_mean_free_path_along_best_axis_1e-16_ohm_m2": 13.7, "resistivity_times_mean_free_path_along_worst_axis_1e-16_ohm_m2": 16.2}, "structure": {"cell": {"a": 5.784, "c": 7.867}, "sites": [["Ca", "2a", 0, 0, 0], ["Pd", "2b", 0, 0, 0.5], ["Pd", "8f", 0.25, 0.25, 0.25], ["Au", "4c", 0, 0.5, 0]], "relaxed_in": "r²SCAN", "starting_structure": "a guess, made by putting other elements into another crystal's structure, and relaxing or resizing it with learned potentials"}, "ground_state": {"method": "r²SCAN", "program": "dft", "energy_above_hull_meV_per_atom": 0, "magnetic_order": "none"}, "notes_on_the_results": {"notes": ["The plasma frequency is 4.37 eV in the ab plane and 4.42 along c, with a root mean square of 4.39. On their own k-mesh, these sums have 0.54 states per eV and atom at the Fermi level.", "The resistivity times λ is 13.7 × 10⁻¹⁶ Ω m² in the ab plane and 16.2 along c, with a harmonic mean of 14.4."]}, "run_times": {"this_property": ["r²SCAN single point with band energies, 2 runs (8 atoms, 7×7×7 k-mesh): 16 s (bands at 59 k-points) and 23 s (bands at 150 k-points) on 4 vCPUs (AMD EPYC).", "r²SCAN single point with band energies, 5 runs (8 atoms, 7×7×7 k-mesh): from 8 s (bands at 349 k-points) to 21 s (bands at 936 k-points) on 16 vCPUs (AMD EPYC), summing to 70 s.", "BoltzTraP2, band interpolation and Boltzmann transport, 4 runs (8 atoms, 12 bands): from 16 s (59 irreducible k-points) to 19 s (936 irreducible k-points) on 4 vCPUs (AMD EPYC), summing to 69 s.", "Together these used 26 vCPU-minutes."]}}